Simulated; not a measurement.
{"property": "local vibrational modes of a defect", "host": "α-Al₂O₃", "formula": "Al2O3", "defect": "F on a site of O paired with an interstitial H", "symbol": "F_O–H_i", "charge": "0", "space_group_of_the_host": "R-3c", "series": ["Local modes of an interstitial H paired with another defect, in α-Al₂O₃", "Local modes of F_O–H_i in α-Al₂O₃, by charge", "Local modes of F_O–H_i(0) across hosts"], "method": "Every value is calculated by DFT, and not measured, in the plane-wave PAW program VASP 6.6.1, and is in the meta-GGA r²SCAN unless it's under another method's name. The cell has 190 sites, on the lattice of r²SCAN in our DFT code, with one mean-value k-point, a cutoff of 500 eV and the PAW files Al, F_GW_new, H_GW and O_GW_new. Each run began with a rough one in PBEsol. The form and spin that it starts from were the lowest at this charge in HSE06, in a search of many sites, shapes and spins in our DFT code, on an earlier build, in which this charge is stable for some Fermi levels. That leaves out states whose carrier spreads into the host's bands. Such a search misses a lower form in about 4% of cases. r²SCAN relaxed that start, and moved each light atom (H#2 and F#1) by ±0.02 Å along three axes. The other force constants began as the perfect supercell's in r²SCAN, with guessed springs for new bonds. Those that a local mode needs were then calculated, by further moves along it, until at least 95% of it lay along calculated moves. That analysis is by our own code. To compare methods, r²SCAN, the screened hybrid HSE06 and the GGAs PBEsol and RPBE were each set to relax the defect in a cell of 80 sites with one k-point, and to move it there along the highest of those modes, up to three (only the highest of a degenerate set), allowing for a small change in their shape. All keep that one lattice. Each method's own would change its values. There is no dispersion term, spin–orbit coupling, temperature or zero-point expansion of the lattice.", "lab_check": "For modes of H, r²SCAN passed a check against 43 measured lines, mostly stretches, in Si, Ge, III–V and II–VI compounds and oxides. Taking the anharmonic fundamental where one is given, it was 3.3% off on average and 12% at worst, and its changes between defects in one host were 15% off, with the right sign in all 61 that were over 3%. Ten of those stretches have only a harmonic value, which was 5% too high on average. With the same anharmonic shifts, HSE06 was about 4% off (mostly too high), PBEsol 6% (mostly too low) and RPBE 3%. For modes of heavier atoms, r²SCAN passed a check against 45 measured lines in semiconductors, with none in an oxide. It found no mode for one. Its harmonic values of the rest were 2.0% off on average and 9% at worst, and its changes between defects in one host were 8% off, with the right sign in 269 of the 270 that were over 3%. HSE06 was about 2% off, and PBEsol and RPBE 3 to 4% too low. Over both H and heavier atoms, 45 isotope shifts were 4.6% off. Most of the measured lines were read in abstracts, reviews and tables, and no mode in a gap of the host's bands was among them.", "known_error": "Most defects' modes in such crystals differ by under 3% between this cell and a smaller one. But among those for which the smaller was given up, as here, they differed by up to 15%, and no cell larger than this one was tried. Harder PAW files at 950 eV changed 115 defects' modes by 0.5% on average and 7% at most. Moving every atom changed three defects' by at most 0.2%. A mode near a band's edge can count as local in one cell and not in another, and one can be missed if it's weakly localised, above all in a gap, or if it lies mostly on a displaced neighbour. Under 1,000 cm⁻¹ HSE06's values, which come from its forces, are now and then rough. ", "definitions": "A local mode here lies outside the perfect crystal's phonon bands (over 1% above their top, or in a gap and 2.5% clear of them), and has at least 30% of its kinetic energy on the light atoms and their neighbours. The defect's other atoms may have modes of their own, which are given apart, and only where they were calculated and lie over 2% above the bands. The point group is that of the atoms within about 3 Å of the defect, to 0.05 Å. Modes that it makes degenerate are given as one, at their mean, since the cell's shape and its k-points can split them, and can lower the point group too. Wavenumbers are harmonic unless they're called anharmonic, and are for each element's commonest isotope. Whether a mode shows in infrared absorption or Raman scattering isn't calculated. A light atom's force constants and own wavenumbers are with every other atom held, along its three principal axes, and aren't lines of a spectrum. Its quartiles are those of the wavenumbers among which its kinetic energy along that axis is shared once all atoms move. Inside the host's bands these are rough, since they rest mostly on the perfect crystal's force constants, and are no sharp lines. A small v is a vacancy.", "notes": ["A smaller cell, of 80 sites, was tried first and given up. A light atom's bond came out 0.6% off the search's."], "structure_in_r²SCAN": {"shape": "One F lies 0.92 Å from a 4-fold site of O, with 3 Al at 1.77 to 2.15 Å, 1 H at 1.86 Å and 1 O at 2.25 Å. One H lies between the sites, with 2 Al at 1.73 to 1.79 Å, 1 F at 1.86 Å and 1 O at 2.04 Å. Those two atoms are 1.86 Å apart.", "point_group": "C1", "atoms_Å": {"F#1": "0.000 0.000 0.000", "H#2": "-0.402 -1.459 -1.080", "Al#3": "0.539 -2.066 0.238", "Al#4": "0.646 0.846 -1.410", "Al#5": "-1.811 -0.739 -1.919", "O#6": "-1.140 -2.205 -2.829", "Al#7": "-1.867 -0.609 0.848", "O#8": "-2.546 -1.921 -0.545"}, "largest_force_left_eV/Å": 0.007}, "electrons_in_r²SCAN": {"net_spin_μB": 0, "least_gap_within_one_spin_at_the_k_point_eV": 5.94, "energies_of_other_net_spins_above_it_unrelaxed_with_80_sites_and_one_k_point_eV": {"2 μB": 6.01}}, "top_of_the_host's_phonon_bands_in_r²SCAN": "877 cm⁻¹, from the force constants of a perfect cell of 190 sites. Those lack the long-range field of the longest longitudinal optical waves, which may lie higher, or in a gap. Without that field a gap among the optical bands can also close, and a mode in it then isn't listed.", "local_modes": [{"r²SCAN_wavenumber_cm⁻¹": 1814, "degeneracy": 1, "lies": "107% above the host's phonon bands", "shares_of_its_kinetic_energy": {"H#2": 0.97}, "moves_for_a_longest_of_1": {"H#2": "0.53 0.38 0.76"}, "changes_of_bonds_with_those_moves": {"H#2–Al#3": -0.74, "H#2–Al#5": 0.62, "F#1–H#2": -0.88, "H#2–O#6": 1.01}, "direction_of_H#2's_move": "41° from the c axis", "isotopes_in_r²SCAN": [{"change": "D in place of H at H#2", "wavenumber_cm⁻¹": 1303, "shift_cm⁻¹": -510.9, "ratio_of_H's_to_D's": 1.392}], "by_method_with_80_sites_and_one_k_point_cm⁻¹": {"r²SCAN": 1809, "HSE06": 1783, "PBEsol": 1741, "RPBE": 1788}, "methods'_range_as_%_of_their_mean": 3.8}, {"r²SCAN_wavenumber_cm⁻¹": 1376, "degeneracy": 1, "lies": "57% above the host's phonon bands", "shares_of_its_kinetic_energy": {"H#2": 0.93}, "moves_for_a_longest_of_1": {"H#2": "0.29 -0.92 0.25"}, "changes_of_bonds_with_those_moves": {"H#2–Al#3": -0.68, "H#2–Al#5": 0.72, "F#1–H#2": 0.54}, "direction_of_H#2's_move": "76° from the c axis", "isotopes_in_r²SCAN": [{"change": "D in place of H at H#2", "wavenumber_cm⁻¹": 1012, "shift_cm⁻¹": -364.7, "ratio_of_H's_to_D's": 1.361}], "by_method_with_80_sites_and_one_k_point_cm⁻¹": {"r²SCAN": 1369, "HSE06": 1360, "PBEsol": 1306, "RPBE": 1336}, "methods'_range_as_%_of_their_mean": 4.7}, {"r²SCAN_wavenumber_cm⁻¹": 1037, "degeneracy": 1, "lies": "18% above the host's phonon bands", "shares_of_its_kinetic_energy": {"H#2": 0.83, "O#8": 0.07}, "moves_for_a_longest_of_1": {"H#2": "0.79 0.09 -0.60", "O#8": "-0.07 -0.02 0.02"}, "changes_of_bonds_with_those_moves": {"H#2–Al#5": 0.31, "F#1–H#2": 0.11, "H#2–O#6": -0.22}, "direction_of_H#2's_move": "53° from the c axis", "isotopes_in_r²SCAN": [{"change": "D in place of H at H#2", "no_value": "It then mixes with other modes, or no longer counts as local."}, {"change": "¹⁸O in place of ¹⁶O at O#8", "wavenumber_cm⁻¹": 1033, "shift_cm⁻¹": -3.7}], "by_method_with_80_sites_and_one_k_point_cm⁻¹": {"r²SCAN": 1040, "HSE06": 1032, "PBEsol": 981, "RPBE": 1014}, "methods'_range_as_%_of_their_mean": 5.8}], "light_atoms_in_r²SCAN": [{"atom": "H#2", "neighbours_Å": {"Al#3": 1.73, "Al#5": 1.79, "F#1": 1.859, "O#6": 2.04}, "principal_axes": [{"axis": "-0.53 -0.39 -0.75", "force_constant_eV/Å²": 11.9, "own_wavenumber_cm⁻¹": 1789, "quartiles_cm⁻¹": [1810, 1810, 1810]}, {"axis": "0.29 -0.92 0.26", "force_constant_eV/Å²": 6.61, "own_wavenumber_cm⁻¹": 1335, "quartiles_cm⁻¹": [1380, 1380, 1380]}, {"axis": "0.79 0.08 -0.60", "force_constant_eV/Å²": 3.47, "own_wavenumber_cm⁻¹": 968, "quartiles_cm⁻¹": [1040, 1040, 1040]}], "harmonic_zero_point_energy_saved_by_D_meV": 73}, {"atom": "F#1", "neighbours_Å": {"Al#4": 1.767, "H#2": 1.859, "Al#7": 2.139, "Al#3": 2.149}, "principal_axes": [{"axis": "-0.27 -0.17 0.95", "force_constant_eV/Å²": 17.8, "own_wavenumber_cm⁻¹": 505, "quartiles_cm⁻¹": [250, 450, 620]}, {"axis": "0.21 0.95 0.23", "force_constant_eV/Å²": 13.6, "own_wavenumber_cm⁻¹": 442, "quartiles_cm⁻¹": [250, 290, 430]}, {"axis": "0.94 -0.26 0.22", "force_constant_eV/Å²": 7.63, "own_wavenumber_cm⁻¹": 330, "quartiles_cm⁻¹": [130, 210, 320]}]}], "bonds_by_method_with_80_sites_and_one_k_point_Å": {"mean from H#2 to Al#3 and Al#5": {"r²SCAN": 1.765, "HSE06": 1.769, "PBEsol": 1.778, "RPBE": 1.764}, "F#1–Al#4": {"r²SCAN": 1.766, "HSE06": 1.765, "PBEsol": 1.786, "RPBE": 1.787}}, "host_crystal": {"primitive_cell_Å": ["-4.7596 0.0000 0.0000", "2.3798 -4.1219 0.0000", "-2.3798 1.3740 4.3321"], "supercell_matrices": {"190 sites": [[-2, -3, -1], [0, 2, -1], [3, 0, -1]], "80 sites": [[-2, -2, 0], [-2, 0, 0], [0, 0, -2]]}}, "run_times": ["r²SCAN relaxation, force constants and local modes, in VASP, in the small cell (81 atoms): 1,538 s on 16 vCPUs (Intel Xeon).", "r²SCAN relaxation, force constants and local modes, in VASP, in the main cell (191 atoms): 2,400 s on 32 vCPUs (Intel Xeon).", "r²SCAN relaxation and displacements, in VASP, in the small cell (81 atoms): 750 s on 16 vCPUs (Intel Xeon).", "HSE06 relaxation and displacements, in VASP, in the small cell (81 atoms): 1,635 s on 16 vCPUs (Intel Xeon).", "PBEsol relaxation and displacements, in VASP, in the small cell (81 atoms): 359 s on 16 vCPUs (AMD EPYC).", "RPBE relaxation and displacements, in VASP, in the small cell (81 atoms): 448 s on 16 vCPUs (AMD EPYC).", "r²SCAN single point at another spin, in VASP, in the small cell (81 atoms): 103 s on 16 vCPUs (AMD EPYC)."]}